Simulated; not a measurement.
{"material": "I4/mcm Fe₂B(001) on P2₁3 RuGe(100)", "family": "metals on semiconductors and insulators", "design": {"substrate": "RuGe", "film": "Fe2B", "fit": 1}, "method": "One abrupt interface between two stoichiometric slabs in vacuum, at 0 K, with the film strained to the substrate. Indices are on the axes of each space group's standard setting. Each crystal was relaxed beforehand in r²SCAN+rVV10 in VASP. The learned potential PET-MAD ranked its faces and endings, and with D3 chose the arrangement, and but for magnetic metals and some other magnets set the film's thinning and inner displacements and each slab's far face, which DFT holds as they are. r²SCAN+rVV10 in our DFT code (PAW, 480 eV, dipole correction) relaxed up to 6 Å on each side of the interface, and the same atoms of each slab alone, for up to three pairs of endings. The values are those of the pair with the highest work of separation less the cost of its two cuts, which is the potential's less what the bare slabs gain in DFT. Band edges are those of the unstrained bulk crystals in HSE06, plus any spin–orbit shift from r²SCAN in VASP, lined up by the atoms' potentials in each slab's middle, and followed to the interface along any field there.", "check_against_measurements": {"summary": "The barriers were compared with published measurements on 249 pairs, whatever face was measured and with a pair's two barriers related by its measured gap, and were 0.45 eV off for electrons and 0.53 for holes (root mean square), with the largest misses on wide gaps. Their differences between two substrates under one metal beat predicting none, though for electrons only narrowly without the gaps of over 5 eV, but those between two metals on one substrate didn't: they were 0.44 eV off against 0.38, though 70% of those measured at 0.2 eV or more had the right sign. The works were compared with those of 62 pairs, mostly from liquid drops on ceramics or glass and then raised by 28% (the median by which the solid metals' calculated surface energies exceed their liquids' measured surface tensions), and were 0.76 J/m² too high on average, most of all on nitrides, SiC and diamond, and their differences were worse than predicting none (1.04 against 0.54 J/m²). The dipole is unchecked. Where two metals' barriers were calculated to differ by 0.65 eV or more, the measured difference was typically a third of that, so a ranking of metals is the calculation's, and may not hold in real contacts. The 25 electron barriers that were calculated at 0.6 eV or less, with 1.5 eV or more for holes, were 0.5 eV too low on average. About a fifth of the library was added after this comparison: most of its magnets, ordered alloys and semimetals, every crystal of over 24 atoms, and those with Pr, Nd or a noble gas. Eleven electron barriers with those metals, seven of them Cr's, were then 0.77 eV off, or 0.43 without Cr on BN, which was 2.2 eV too low. Three more were stopped unfinished.", "properties": {"electron barrier": {"bar": "missed, with an error in a change of substrate of 0.63 eV, against a bar of 0.40 and 1.31 for predicting no change", "least_change_taken_as_resolved": "0.65 eV"}, "hole barrier": {"bar": "missed, with an error in a change of substrate of 0.80 eV, against a bar of 0.40 and 1.71 for predicting no change", "least_change_taken_as_resolved": "0.8 eV"}}, "failed": {"a barrier's change between two metals on one substrate": "an error of 0.44 eV, against a bar of 0.40 and 0.38 for predicting no change", "work of separation": "an error in a change of 1.04 J/m², against a bar of 0.45 and 0.54 for predicting no change"}}, "known_limit": "Against measurements of liquid metals on crystals with a gap, this method's works of separation did worse than predicting no change. They are those of ideal, clean faces, and can be many times the measured ones, above all on diamond, SiC and nitrides.", "warnings": ["Nothing tests how far the two crystals would react in time, or whether this interface could be grown. Other faces, endings or oxygen contents can give very different values."], "caution": "Some of these results are doubtful; see the notes after them.", "substrate": {"formula": "RuGe", "space_group": "P2_13", "lattice_lengths_A": [4.843, 4.843, 4.843], "face": "(100)", "cells_in_the_ending": 1, "outer_planes_before_relaxing": "RuGe, RuGe at 1.1 Å, RuGe at 2.5 Å", "on_the_relaxed_bare_face": "each element's outermost atom lies at a depth of 0.0 Å for Ge and 0.1 Å for Ru", "hse06_gap_eV": 0.55, "r2scan_rvv10_gap_without_spin_orbit_coupling_eV": 0.19, "spin_orbit_coupling_included": true, "bare_ionisation_energy_eV": 4.9, "bare_electron_affinity_eV": 4.35}, "film": {"formula": "Fe2B", "space_group": "I4/mcm", "lattice_lengths_A": [5.081, 5.081, 4.226], "face": "(001)", "cells_in_the_ending": 1, "outer_planes_before_relaxing": "B₂, Fe₄ at 1.1 Å, B₂ at 2.1 Å", "on_the_relaxed_bare_face": "each element's outermost atom lies at a depth of 0.0 Å for B and 0.8 Å for Fe", "note": "The lattice lengths are the unstrained crystal's, and the bare levels the strained film's.", "bare_work_function_eV": 5.3}, "fit": "1 cell of Fe₂B(001) on 1 of RuGe(100), with [100] along [010], in 23.5 Å² and 76 atoms; the film is strained by −4.7% and −4.7% in the plane and +5.1% along its normal", "values": {"electron_barrier_eV": 0.3, "hole_barrier_eV": 0.25, "work_of_separation_J_per_m2": 3.9, "shortest_distance_across_A": 2.14, "interface_dipole_eV": 0.64}, "standard_errors": {}, "definitions": {"electron_barrier_eV": "The substrate's conduction edge less the Fermi level.", "hole_barrier_eV": "The Fermi level less the substrate's valence edge.", "work_of_separation_J_per_m2": "The energy to part the interface into two relaxed slabs, with the film still strained.", "shortest_distance_across_A": "The shortest distance between an atom of the substrate and one of the film.", "interface_dipole_eV": "How far joining raises the film's levels against the substrate's, from where a common vacuum level puts them."}, "search": ["the learned potential PET-MAD, with D3's dispersion, relaxed 32 placings of 3 pairs of endings, and has a work of separation of 5.22 J/m² for this one", "RuGe ends, before relaxing and in one cell of its face, in RuGe, RuGe at 1.1 Å, RuGe at 2.5 Å", "Fe₂B ends, before relaxing and in one cell of its face, in B₂, Fe₄ at 1.1 Å, B₂ at 2.1 Å", "the potential has no spin, and was given Cr in place of Fe", "in the search, ferromagnetic Fe₂B kept its bulk's structure throughout"], "other_endings": ["in the same DFT with Fe₂B ending in B, Fe₄ at 1.1 Å, B₂ at 2.1 Å (the cut goes through a plane of B₂, and leaves it partly filled, with B), which ranks 0.32 J/m² behind: electron barrier 0.32 eV, hole barrier 0.23 eV, dipole +0.70 eV and work of separation 3.86 J/m², with a bare work function of 5.37 eV for Fe₂B and B–Ru nearest across (its joined cell's furthest atom, of B, moved 0.24 Å; less sure, for states deep in a bare slab's gap)", "in the same DFT with Fe₂B ending in Fe₄, B₂ at 1.1 Å, Fe₄ at 2.1 Å, which ranks 0.58 J/m² behind: electron barrier 0.33 eV, hole barrier 0.22 eV, dipole +0.48 eV and work of separation 4.03 J/m², with a bare work function of 5.17 eV for Fe₂B and Fe–Ge nearest across (its joined cell's furthest atom, of Ru, moved 0.26 Å; less sure, for charge in r²SCAN's own bands and states deep in a bare slab's gap)"], "bonding": "shortest distance across 2.14 Å (B–Ru, the film's atom first); contacts within 1.17 times their covalent radii and 0.7 Å of both atoms' shortest: B–Ru 12.8 per nm² at 2.14–2.27 Å, B–Ge 12.8 per nm² at 2.31–2.37 Å, Fe–Ge 12.8 per nm² at 2.50–2.64 Å, Fe–Ru 12.8 per nm² at 2.59–2.73 Å", "structure": {"cell_A": [[4.843, 0.0, 0.0], [0.0, 4.843, 0.0], [0.0, 0.0, 50.4]], "symbols": "Ru Ge Ge Ru Ru Ge Ge Ru Ru Ge Ge Ru Ru Ge Ge Ru Ru Ge Ge Ru Ru Ge Ge Ru Ru Ge Ge Ru Ru Ge Ge Ru Ru Ge Ge Ru Ru Ge Ge Ru Fe Fe Fe Fe B B Fe Fe Fe Fe B B Fe Fe Fe Fe B B Fe Fe Fe Fe B B Fe Fe Fe Fe B B Fe Fe Fe Fe B B", "substrate_atoms": 40, "positions_from_the_learned_potential_A": [[1.58, 0.74, 7.34], [0.85, 3.15, 7.24], [3.99, 0.75, 7.97], [3.17, 3.1, 8.23], [0.63, 4.19, 9.55], [1.65, 1.68, 9.63], [3.21, 4.06, 10.5], [4.23, 1.8, 10.66], [1.81, 0.63, 11.89], [0.79, 3.21, 12.07], [4.05, 0.79, 12.91], [3.04, 3.04, 13.08], [0.62, 4.22, 14.32], [1.63, 1.63, 14.49], [3.21, 4.05, 15.33], [4.22, 1.8, 15.5], [1.8, 0.62, 16.74], [0.79, 3.21, 16.91], [4.05, 0.79, 17.75], [3.04, 3.04, 17.92], [0.62, 4.22, 19.16], [1.63, 1.63, 19.34], [3.21, 4.05, 20.17], [4.22, 1.8, 20.34], [1.8, 0.62, 21.59], [0.79, 3.21, 21.76], [4.05, 0.79, 22.59], [3.04, 3.04, 22.77], [0.62, 4.22, 24.01], [1.63, 1.63, 24.18], [3.2, 4.05, 25.01], [4.23, 1.8, 25.2], [1.8, 0.61, 26.44], [0.78, 3.21, 26.61], [4.1, 0.71, 27.41], [3.06, 3.05, 27.57], [0.69, 4.1, 28.97], [1.64, 1.59, 28.95], [3.1, 4.0, 29.86], [4.16, 1.68, 29.81], [3.31, 4.19, 43.16], [1.69, 2.57, 43.16], [4.12, 1.77, 43.16], [0.89, 0.15, 43.16], [2.5, 0.96, 42.04], [0.08, 3.38, 42.04], [0.89, 1.77, 40.93], [4.12, 0.15, 40.93], [1.69, 4.19, 40.93], [3.31, 2.57, 40.93], [0.08, 3.38, 39.82], [2.5, 0.96, 39.82], [3.31, 4.19, 38.71], [1.69, 2.57, 38.71], [4.12, 1.77, 38.71], [0.89, 0.15, 38.71], [2.5, 0.96, 37.6], [0.08, 3.38, 37.6], [0.89, 1.77, 36.49], [4.12, 0.15, 36.49], [1.69, 4.19, 36.49], [3.31, 2.57, 36.49], [0.08, 3.38, 35.38], [2.5, 0.96, 35.38], [3.31, 4.19, 34.27], [1.69, 2.57, 34.27], [4.12, 1.77, 34.27], [0.89, 0.15, 34.27], [2.5, 0.96, 33.16], [0.08, 3.38, 33.16], [0.89, 1.77, 32.05], [4.12, 0.15, 32.05], [1.69, 4.19, 32.05], [3.31, 2.57, 32.05], [0.08, 3.38, 30.94], [2.5, 0.96, 30.94]], "relaxed_positions_A": [[1.58, 0.74, 7.34], [0.85, 3.15, 7.24], [3.99, 0.75, 7.97], [3.17, 3.1, 8.23], [0.63, 4.19, 9.55], [1.65, 1.68, 9.63], [3.21, 4.06, 10.5], [4.23, 1.8, 10.66], [1.81, 0.63, 11.89], [0.79, 3.21, 12.07], [4.05, 0.79, 12.91], [3.04, 3.04, 13.08], [0.62, 4.22, 14.32], [1.63, 1.63, 14.49], [3.21, 4.05, 15.33], [4.22, 1.8, 15.5], [1.8, 0.62, 16.74], [0.79, 3.21, 16.91], [4.05, 0.79, 17.75], [3.04, 3.04, 17.92], [0.62, 4.22, 19.16], [1.63, 1.63, 19.34], [3.21, 4.05, 20.17], [4.22, 1.8, 20.34], [1.8, 0.62, 21.59], [0.79, 3.21, 21.76], [4.05, 0.79, 22.59], [3.04, 3.04, 22.77], [0.62, 4.22, 24.01], [1.63, 1.63, 24.18], [3.21, 4.05, 25.01], [4.23, 1.8, 25.18], [1.8, 0.63, 26.42], [0.77, 3.22, 26.61], [4.07, 0.77, 27.42], [3.03, 3.06, 27.55], [0.65, 4.18, 28.9], [1.67, 1.61, 29.02], [3.1, 4.09, 29.85], [4.19, 1.79, 29.84], [3.39, 4.31, 43.07], [1.77, 2.69, 43.07], [4.19, 1.89, 43.07], [0.97, 0.27, 43.07], [2.58, 1.08, 41.96], [0.16, 3.5, 41.96], [0.97, 1.89, 40.85], [4.19, 0.27, 40.85], [1.77, 4.31, 40.85], [3.39, 2.69, 40.85], [0.16, 3.5, 39.74], [2.58, 1.08, 39.74], [3.39, 4.31, 38.63], [1.77, 2.69, 38.63], [4.19, 1.89, 38.63], [0.97, 0.27, 38.63], [2.58, 1.08, 37.52], [0.16, 3.5, 37.52], [0.97, 1.89, 36.41], [4.19, 0.27, 36.41], [1.77, 4.31, 36.41], [3.39, 2.69, 36.41], [0.16, 3.5, 35.31], [2.57, 1.08, 35.35], [3.39, 4.32, 34.21], [1.78, 2.68, 34.21], [4.19, 1.88, 34.23], [0.98, 0.27, 34.2], [2.58, 1.07, 33.05], [0.18, 3.5, 33.14], [0.96, 1.89, 32.04], [4.2, 0.24, 32.02], [1.7, 4.35, 31.9], [3.37, 2.75, 32.11], [0.16, 3.41, 30.98], [2.61, 1.17, 31.15]], "largest_force_eV_per_A": 0.057}, "notes_on_the_results": {"warnings": ["Alone, the slab of RuGe has states deep in its gap, as a face that isn't fully reconstructed does. Its bare levels, the dipole and the work may therefore be far from a real surface's, and so may the line-up where the crystals hardly bond."]}, "run_times": ["structure search with the learned potential PET-MAD and D3 (76 atoms): 133 s on 16 vCPUs (AMD EPYC).", "r²SCAN+rVV10 potentials and edges of a bulk crystal in our DFT code (8 atoms): 8 s on 16 vCPUs (AMD EPYC).", "HSE06 band edges of a bulk crystal in our DFT code (8 atoms): 30 s on 16 vCPUs (Intel Xeon).", "r²SCAN+rVV10 relaxation of a slab in our DFT code, 7 runs (36 to 76 atoms): 83 to 1,229 s each on 16 vCPUs (AMD EPYC, Intel Xeon).", "r²SCAN+rVV10 single point of a slab in our DFT code, 3 runs (76 atoms): 265 to 310 s each on 60 vCPUs (Intel Xeon).", "r²SCAN+rVV10 single point of a slab in our DFT code, 4 runs (36 to 40 atoms): 108 to 182 s each on 16 vCPUs (Intel Xeon)."]}